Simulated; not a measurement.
{"series": "Tensile strength of grain boundaries in IrAl (CsCl type): symmetric tilt about [1-10]", "what_changes": "the tilt angle, which is 0° on (001)", "about": "These values are gathered from the members' own records, and the series may have further members that aren't given here. A pair of members is compared in the methods that have both. The methods disagree on it if two put it in opposite orders, each by more than any stated margin, and it's otherwise too close to tell if one is within that margin. Signs are counted likewise. A percentage is null where the mean size is within the margin. Agreement between methods doesn't show that they're right.", "quantities": [{"quantity": "the ideal tensile strength, in GPa", "methods_and_checks": ["Plane-wave PAW DFT in VASP 6.6.1 (our patched build, which its runs name), at 0 K, without vibrations or spin–orbit coupling. A periodic bicrystal is stretched along its boundaries' normal, with its width held at the bulk's and no shear strain, and its atoms are relaxed at each step. The strength is the highest normal stress on that path. r²SCAN, PBEsol and RPBE each have a path of their own, on their own lattice and with their own random shaking. The cell is too small for a crack or a dislocation to start locally, so this is an ideal strength, far above a real one. In our tests, other shaking and a finer k-mesh changed 15 strengths of six boundaries by a median 2%, but one by over 10% (Cu with Bi), and moved Cu's stresses before the peak by up to 9% of its strength, and Al's by about 5%. Merely rerunning an Ir boundary that rearranges changed its strength by up to 12%. Doubling the cell's narrow side lowered the strength of Mo's Σ5 (310) by 11%, and made the Σ3 (111) of Mo and W give way sooner too, but didn't change that of NiAl's Σ5 (310). A second code, our DFT code, with the unstretched cell's height and shear relaxed, gave seven r²SCAN strengths from 5% lower to 0.5% higher. Ideal strengths of grain boundaries have no lab check, as real ones fail from flaws at far lower stresses."], "members": [{"member": "71°, Σ3 (112)[1-10] symmetric tilt boundary", "r²SCAN": 30.9, "PBEsol": 29.9, "RPBE": 26.1}, {"member": "109°, Σ3 (111)[1-10] symmetric tilt boundary", "r²SCAN": 29.2, "PBEsol": 29.8, "RPBE": 25.2}], "agreement": {"margin": 1.5, "all methods": {"on_each_member's_sign": {"agree": 2, "disagree": 0}, "on_each_pair's_order": {"agree": 0, "disagree": 0, "too_close_to_tell": 1}}, "PBEsol against r²SCAN": {"on_each_member's_sign": {"agree": 2, "disagree": 0}, "on_each_pair's_order": {"agree": 0, "disagree": 0, "too_close_to_tell": 1}, "mean_difference": -0.2, "mean_absolute_difference_as_percent_of_the_mean_size": 2.7, "mean_absolute_difference_in_changes_between_members_as_percent_of_their_mean_size": 94.1}, "RPBE against r²SCAN": {"on_each_member's_sign": {"agree": 2, "disagree": 0}, "on_each_pair's_order": {"agree": 0, "disagree": 0, "too_close_to_tell": 1}, "mean_difference": -4.4, "mean_absolute_difference_as_percent_of_the_mean_size": 14.6, "mean_absolute_difference_in_changes_between_members_as_percent_of_their_mean_size": 47.1}}}, {"quantity": "its change from that of the perfect crystal, or of the weaker grain where they differ, in per cent", "methods_and_checks": ["Plane-wave PAW DFT in VASP 6.6.1 (our patched build, which its runs name), at 0 K, without vibrations or spin–orbit coupling. A periodic bicrystal is stretched along its boundaries' normal, with its width held at the bulk's and no shear strain, and its atoms are relaxed at each step. The strength is the highest normal stress on that path. r²SCAN, PBEsol and RPBE each have a path of their own, on their own lattice and with their own random shaking. The cell is too small for a crack or a dislocation to start locally, so this is an ideal strength, far above a real one. In our tests, other shaking and a finer k-mesh changed 15 strengths of six boundaries by a median 2%, but one by over 10% (Cu with Bi), and moved Cu's stresses before the peak by up to 9% of its strength, and Al's by about 5%. Merely rerunning an Ir boundary that rearranges changed its strength by up to 12%. Doubling the cell's narrow side lowered the strength of Mo's Σ5 (310) by 11%, and made the Σ3 (111) of Mo and W give way sooner too, but didn't change that of NiAl's Σ5 (310). A second code, our DFT code, with the unstretched cell's height and shear relaxed, gave seven r²SCAN strengths from 5% lower to 0.5% higher. Ideal strengths of grain boundaries have no lab check, as real ones fail from flaws at far lower stresses."], "members": [{"member": "71°, Σ3 (112)[1-10] symmetric tilt boundary", "r²SCAN": -12.0, "PBEsol": -13.0, "RPBE": -12.1}, {"member": "109°, Σ3 (111)[1-10] symmetric tilt boundary", "r²SCAN": -20.4, "PBEsol": -16.5, "RPBE": -18.0}], "agreement": {"margin": 10.0, "all methods": {"on_each_member's_sign": {"agree": 2, "disagree": 0}, "on_each_pair's_order": {"agree": 0, "disagree": 0, "too_close_to_tell": 1}}, "PBEsol against r²SCAN": {"on_each_member's_sign": {"agree": 2, "disagree": 0}, "on_each_pair's_order": {"agree": 0, "disagree": 0, "too_close_to_tell": 1}, "mean_difference": 1.45, "mean_absolute_difference_as_percent_of_the_mean_size": 15.1, "mean_absolute_difference_in_changes_between_members_as_percent_of_their_mean_size": null}, "RPBE against r²SCAN": {"on_each_member's_sign": {"agree": 2, "disagree": 0}, "on_each_pair's_order": {"agree": 0, "disagree": 0, "too_close_to_tell": 1}, "mean_difference": 1.15, "mean_absolute_difference_as_percent_of_the_mean_size": 7.7, "mean_absolute_difference_in_changes_between_members_as_percent_of_their_mean_size": null}}}]}